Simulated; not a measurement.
{"property": "nucleation of a metal on a surface: a small cluster, flat against heaped", "metal": "Au", "atoms": 6, "substrate": "Al(111)", "series": ["Au clusters on Al(111), by the number of atoms", "Clusters of 6 atoms on Al(111), by the metal", "Clusters of 6 Au atoms, by the substrate"], "slab": "The slab was cut from the bulk crystal, and its lowest 32 atoms are held. Its cell has 64 atoms.", "method": "Plane-wave PAW DFT, with a dipole correction, a 3×3 k-mesh and 0.15 eV of Gaussian smearing, from which the energies are extrapolated to none. r²SCAN+rVV10 (cutoff 450 eV) chose the structures. RPBE (420 eV) and PBEsol (420 eV) relaxed those again wherever they give a value, with no wider search. Each of these has its own lattice constant. In the DFT code each final energy had a search for lower electronic states with collinear spins, which doesn't try every magnetic order. There is no spin–orbit, zero-point or thermal term, and no vibrations were calculated. The free atom is in each method's lowest state, which needn't be the real atom's.", "search": "The learned potentials PET-MAD-S v1.6.0 and PET-OMat-S v1.0.0 (with D3) relaxed 200 random, grown and altered starts, and any that split or came within 4.3 Å of its periodic image was dropped. r²SCAN+rVV10 at 450 eV on a 2×2 k-mesh shifted off Γ began to relax 21 of their low structures, and went on with 6, of which 3 had the full settings. A potential also chose some of the relaxations' steps, but every structure here ends on DFT's own forces (at most 0.06 eV/Å, or 0.08 in the other relaxed methods).", "definitions": "A cluster is heaped if an atom sits on top of others, or stands over 1.2 Å above one and clearly further from the slab, so an upright one counts. Any other is called flat, and can be tilted, puckered or even three-dimensional. Either may be a saddle. One under which a bond of the slab has parted counts apart, as reacted. Reactions, alloying and defects weren't searched for. But for their difference, the energies are of the lower of flat and heaped, and a positive binding is a gain.", "known_errors": "This method missed our own marks against measurements. In r²SCAN+rVV10, dimers' binding on metals had a median error of 47% (0.09 eV; always guessing the measured median gives 34%), too strong in 6 of 14, with the right sign in 10 of 11 changes over 0.1 eV. Lone atoms' binding, nearly all on metals, had a median error of 26% (0.53 eV; always guessing the measured median gives 15%), too strong in 21 of 26, with the right sign in 48 of 62 changes over 0.1 eV. Whether the flat cluster of six is the lower gave the observed wetting in 50 of 59 pairs, and wrongly said 'wets' in 9 and 'does not wet' in 0, while guessing that metals alone are wetted gets 50. No nitride, silica or passivated face was among these. A search of twice the effort from another seed, on 25 random pairs of this sort, ended over 0.1 eV lower for 8 of 129 structures and as much higher for 1 (by at most 1.2 eV, or 11% of that one's binding against free atoms). It found 6 forms that the first hadn't, and missed 3. With a denser mesh (and a metal one layer thicker) or a wider sheet, the binding per atom of 12 clusters of four against free atoms moved by at most 0.09 eV (2%). Heaped less flat moved by at most 0.11 eV (10% of its mean size), but for one case whose new search missed the lowest heap, by 2.0 eV.", "doubts": ["Some of these results are doubtful; see the notes after them."], "energies_eV": {"heaped less flat, for the whole cluster (positive if flat is lower)": {"r²SCAN+rVV10": 0.41, "RPBE": 0.39, "PBEsol": 0.49}, "binding per atom, against lone adatoms": {"r²SCAN+rVV10": 0.19, "RPBE": 0.01, "PBEsol": 0.18}, "binding of the last atom, against a lone adatom": {"r²SCAN+rVV10": 0.28, "RPBE": 0.01, "PBEsol": 0.25}, "energy per atom over the bulk metal": {"r²SCAN+rVV10": -0.07, "RPBE": -0.43, "PBEsol": -0.22}, "binding per atom, against free atoms": {"r²SCAN+rVV10": 3.89, "RPBE": 2.89, "PBEsol": 3.95}, "binding against two clusters, of 4 and 2 atoms": {"r²SCAN+rVV10": 0.35, "RPBE": -0.04, "PBEsol": 0.3}, "binding against two clusters, of 3 and 3 atoms": {"r²SCAN+rVV10": 0.32, "RPBE": -0.08, "PBEsol": 0.26}}, "agreement_on_the_sign": {"heaped less flat, for the whole cluster (positive if flat is lower)": "all 3 methods agree", "binding per atom, against lone adatoms": "too close to tell, as a value is within 0.04 eV of zero"}, "structures_in_r²SCAN+rVV10": {"surface_cell_ang": [[11.28, 0.0], [5.64, 9.77]], "flat": {"shape": "planar", "raised_atoms": 0, "distances_between_neighbours_ang": [2.82, 2.82, 2.82, 2.82, 2.82, 2.82, 2.94, 2.94, 2.94], "each_atom's_nearest_in_the_slab_ang": ["Al 2.58, Al 2.58, Al 2.66", "Al 2.58, Al 2.58, Al 2.66", "Al 2.58, Al 2.58, Al 2.66", "Al 2.49, Al 2.54, Al 2.54", "Al 2.49, Al 2.54, Al 2.54", "Al 2.49, Al 2.54, Al 2.54"], "heights_over_the_clean_slab's_highest_atom_but_H_ang": [1.97, 1.96, 1.97, 1.86, 1.86, 1.86], "largest_move_of_a_slab_atom_but_H_ang": 0.15, "atoms'_Hirshfeld_moments_muB": [0.0, 0.0, 0.0, 0.0, 0.0, 0.0], "moment_of_the_cell_muB": 0.0, "work_function_eV": 4.52, "binding_within_the_cluster_lifted_off_and_frozen_eV": 11.71, "binding_of_that_frozen_cluster_to_the_slab_eV": 11.62, "distance_to_its_periodic_image_ang": 5.6, "atoms_from_its_middle_ang": ["Au 0.00 -1.70 0.05", "Au 1.47 0.85 0.05", "Au -1.47 0.85 0.05", "Au 2.82 -1.63 -0.05", "Au -2.82 -1.63 -0.05", "Au 0.00 3.26 -0.05"], "nearest_slab_atoms_ang": ["Al 0.00 4.96 -1.87", "Al 4.29 -2.48 -1.87", "Al -4.29 -2.48 -1.86", "Al -1.54 2.51 -1.93", "Al 1.40 -2.59 -1.93", "Al 2.94 0.08 -1.93", "Al 1.54 2.51 -1.93", "Al -1.40 -2.59 -1.93", "Al -2.94 0.08 -1.93", "Al 0.00 0.00 -1.99"]}, "heaped": {"shape": "planar", "raised_atoms": 1, "distances_between_neighbours_ang": [2.88, 2.88, 2.89, 2.89, 2.91, 2.91, 2.92, 2.93, 2.93], "each_atom's_nearest_in_the_slab_ang": ["Al 2.54, Al 2.54, Al 2.56", "Al 2.51", "Al 2.52, Al 2.56, Al 2.60", "Al 2.48, Al 2.50, Al 2.66", "Al 2.52, Al 2.57, Al 2.60", "Al 2.48, Al 2.50, Al 2.66"], "heights_over_the_clean_slab's_highest_atom_but_H_ang": [1.88, 2.41, 1.9, 1.85, 1.9, 1.85], "largest_move_of_a_slab_atom_but_H_ang": 0.26, "atoms'_Hirshfeld_moments_muB": [0.0, 0.0, 0.0, 0.0, 0.0, 0.0], "moment_of_the_cell_muB": 0.0, "work_function_eV": 4.54, "binding_within_the_cluster_lifted_off_and_frozen_eV": 10.68, "binding_of_that_frozen_cluster_to_the_slab_eV": 12.24, "distance_to_its_periodic_image_ang": 6.3, "atoms_from_its_middle_ang": ["Au 2.12 -1.22 -0.09", "Au -0.37 0.22 0.45", "Au 2.07 1.71 -0.06", "Au -0.49 3.04 -0.11", "Au -0.44 -2.65 -0.06", "Au -2.88 -1.09 -0.12"], "nearest_slab_atoms_ang": ["Al -2.06 2.75 -2.01", "Al -3.41 0.40 -2.02", "Al -1.91 -2.22 -2.12", "Al 0.97 2.77 -2.12", "Al -0.56 0.32 -2.05", "Al 2.38 0.28 -2.12", "Al 0.95 -2.20 -2.12", "Al 3.80 -2.19 -1.76", "Al -0.51 -4.62 -1.76", "Al 3.74 2.75 -1.76", "Al -0.51 5.16 -1.71", "Al -4.73 -2.14 -1.71"]}}, "lone_adatom": {"binding_against_the_free_atom_eV": {"r²SCAN+rVV10": 3.7, "RPBE": 2.88, "PBEsol": 3.77}, "in_r²SCAN+rVV10": {"each_atom's_nearest_in_the_slab_ang": ["Al 2.49, Al 2.49, Al 2.49"], "heights_over_the_clean_slab's_highest_atom_but_H_ang": [1.8], "largest_move_of_a_slab_atom_but_H_ang": 0.13, "atoms'_Hirshfeld_moments_muB": [0.0], "moment_of_the_cell_muB": 0.0, "work_function_eV": 4.21}}, "free_atom's_unpaired_electrons": {"r²SCAN+rVV10": 1.0, "RPBE": 1.0, "PBEsol": 1.0}, "bulk_metal_cohesive_energy_eV": {"r²SCAN+rVV10": 3.82, "RPBE": 2.46, "PBEsol": 3.73}, "clean_slab_in_r²SCAN+rVV10": {"work_function_eV": 4.14}, "other_runs": "Those of the lone adatom, the clean slab and the other references are in this pair's record of two atoms, and each smaller cluster's in its own.", "notes_on_the_results": {"doubts": ["With 4, 5 and 6 Au a learned potential gave a lower structure that came too near its periodic image, such as an endless chain, so a larger cell may hold a lower and longer shape."]}, "run_times": ["search for a cluster's structures on the learned potential PET-MAD-S v1.6.0 (70 atoms): 397 s on 8 vCPUs (Intel Xeon).", "search for a cluster's structures on the learned potential PET-OMat-S v1.0.0 (70 atoms): 187 s on 8 vCPUs (Intel Xeon).", "r²SCAN+rVV10 points of a first look at a cluster (first steps chosen on PET-MAD-S v1.6.0, corrected to them), in the DFT code, 10 runs (70 atoms): 43 to 101 s each on 8 vCPUs (AMD EPYC, AMD EPYC 9755, Intel Xeon).", "r²SCAN+rVV10 points of a first look at a cluster (first steps chosen on PET-OMat-S v1.0.0, corrected to them), in the DFT code, 11 runs (70 atoms): 32 to 109 s each on 8 vCPUs (AMD EPYC, AMD EPYC 9755, Intel Xeon).", "r²SCAN+rVV10 points that relax a cluster, with the search for lower states (first steps chosen on PET-MAD-S v1.6.0, corrected to them), in the DFT code, 2 runs (70 atoms): 245 to 372 s each on 16 vCPUs (Intel Xeon).", "r²SCAN+rVV10 points that relax a cluster, with the search for lower states (first steps chosen on PET-OMat-S v1.0.0, corrected to them), in the DFT code (70 atoms): 235 s on 16 vCPUs (Intel Xeon).", "RPBE points that relax a cluster, with the search for lower states (first steps chosen on PET-MAD-S v1.6.0, corrected to them), in the DFT code (70 atoms): 178 s on 16 vCPUs (Intel Xeon).", "PBEsol points that relax a cluster, with the search for lower states (first steps chosen on PET-MAD-S v1.6.0, corrected to them), in the DFT code (70 atoms): 136 s on 16 vCPUs (AMD EPYC).", "r²SCAN+rVV10 single points of a cluster lifted off its slab, with the search for lower states, in the DFT code, 2 runs (6 atoms): 58 to 97 s each on 8 vCPUs (AMD EPYC 9755).", "RPBE points that relax a cluster, with the search for lower states (first steps chosen on PET-OMat-S v1.0.0, corrected to them), in the DFT code (70 atoms): 230 s on 16 vCPUs (Intel Xeon).", "PBEsol points that relax a cluster, with the search for lower states (first steps chosen on PET-OMat-S v1.0.0, corrected to them), in the DFT code (70 atoms): 132 s on 16 vCPUs (Intel Xeon)."]}